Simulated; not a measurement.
{"material": "Ia-3 Dy₂O₃(110) on R3m GeTe(11-20)", "family": "junctions of semiconductors and insulators", "design": {"substrate": "GeTe", "film": "Dy2O3", "fit": 1}, "method": "One abrupt interface between two stoichiometric slabs in vacuum, at 0 K, with the film strained to the substrate. Indices are on the axes of each space group's standard setting. Each crystal was relaxed beforehand in r²SCAN+rVV10 in VASP. The learned potential PET-MAD ranked its faces and endings, and with D3 chose the arrangement, and but for magnetic metals and some other magnets set the film's thinning and inner displacements and each slab's far face, which DFT holds as they are. r²SCAN+rVV10 in our DFT code (PAW, 480 eV, dipole correction) relaxed up to 6 Å on each side of the interface, and the same atoms of each slab alone, for up to three pairs of endings. The values are those of the pair with the highest work of separation less the cost of its two cuts, which is the potential's less what the bare slabs gain in DFT. Band edges are those of the unstrained bulk crystals in HSE06, plus any spin–orbit shift, lined up by the atoms' potentials in each slab's middle, and followed to the interface along any field there. The spin–orbit shifts of GeTe are HSE06's own, on that build. They're how far the whole zone's edges move, against the mean potential, when the coupling is turned on. The spin–orbit shifts of Dy₂O₃ are from r²SCAN in VASP.", "check_against_measurements": {"summary": "The valence offsets were compared with published measurements on 103 pairs, whatever face was measured, and the conduction offsets on 40, many of them derived from measured gaps. They were 0.91 and 0.93 eV off (root mean square). Half of the valence offsets were within 0.38 eV, but 19 missed by over 1 eV, and the worst by 3.9 eV. Sorted afterwards, those with a face that is said to be made neutral by a partly filled plane, or with a warning of a field, did no better than predicting no change, and those with a gap of over 6 eV were about 1.2 eV off. The work and the dipole are unchecked. About a fifth of the library was added after this comparison: most of its magnets, ordered alloys and semimetals, every crystal of over 24 atoms, and those with Pr, Nd or a noble gas.", "properties": {"valence offset": {"bar": "missed, with a mean error in a change of 0.92 eV, against a bar of 0.35 and 1.76 for predicting no change", "least_change_taken_as_resolved": "0.95 eV"}, "conduction offset": {"bar": "missed, with a mean error in a change of 0.70 eV, against a bar of 0.35 and 1.42 for predicting no change", "least_change_taken_as_resolved": "0.95 eV"}}}, "known_limit": "Where our DFT code holds a lanthanide's 4f shell in the core, it uses pslibrary's PAW files with an added f projector. That projector was set by agreement with VASP, so a repeat in VASP isn't wholly independent. Our DFT code often warns that a k-mesh, which is shifted off Γ, lacks the crystal's symmetry. For 107 bulk crystals with that warning, the HSE06 gaps were within 0.1 eV of VASP's. Its effect on the slabs is untested.", "warnings": ["The 4f electrons of Dy are held in the core, as for a trivalent atom, by pslibrary's PAW files with an added f projector that was set by agreement with VASP.", "Only those faces of Dy₂O₃ that have small cells were tried, so it may have one of lower energy.", "Nothing tests how far the two crystals would react in time, or whether this interface could be grown. Other faces, endings or oxygen contents can give very different values."], "caution": "Some of these results are doubtful; see the notes after them.", "substrate": {"formula": "GeTe", "space_group": "R3m", "lattice_lengths_A": [4.177, 4.177, 10.751], "face": "(11-20)", "cells_in_the_ending": 1, "outer_planes_before_relaxing": "GeTe, GeTe at 2.1 Å", "on_the_relaxed_bare_face": "each element's outermost atom lies at a depth of 0.0 Å for Te and 0.2 Å for Ge", "hse06_gap_eV": 0.6, "r2scan_rvv10_gap_without_spin_orbit_coupling_eV": 0.55, "spin_orbit_coupling_included": true, "bare_ionisation_energy_eV": 4.66, "bare_electron_affinity_eV": 4.06}, "film": {"formula": "Dy2O3", "space_group": "Ia-3", "lattice_lengths_A": null, "face": "(110)", "cells_in_the_ending": 1, "outer_planes_before_relaxing": "DyO₃, Dy₃O₂ at 0.4 Å, O at 0.6 Å, Dy₃O₃ at 2.1 Å", "on_the_relaxed_bare_face": "each element's outermost atom lies at a depth of 0.0 Å for O and 0.2 Å for Dy", "note": "The lattice lengths are the unstrained crystal's, and the bare levels the strained film's.", "hse06_gap_eV": 5.49, "r2scan_rvv10_gap_without_spin_orbit_coupling_eV": 4.43, "spin_orbit_coupling_included": true, "bare_ionisation_energy_eV": 6.13, "bare_electron_affinity_eV": 0.64}, "fit": null, "values": {"valence_offset_eV": -3.16, "conduction_offset_eV": 1.72, "work_of_separation_J_per_m2": 0.84, "shortest_distance_across_A": 1.85, "interface_dipole_eV": -1.69, "alignment": "straddling (type I), with the lower conduction edge in GeTe and the higher valence edge in GeTe"}, "standard_errors": {"work_of_separation_J_per_m2": 0.01, "valence_offset_eV": 0.17, "conduction_offset_eV": 0.17, "interface_dipole_eV": 0.06}, "definitions": {"valence_offset_eV": "The film's valence edge less the substrate's.", "conduction_offset_eV": "The film's conduction edge less the substrate's.", "work_of_separation_J_per_m2": "The energy to part the interface into two relaxed slabs, with the film still strained.", "shortest_distance_across_A": "The shortest distance between an atom of the substrate and one of the film.", "interface_dipole_eV": "How far joining raises the film's levels against the substrate's, from where a common vacuum level puts them.", "standard_errors": "Rough allowances for tied endings, a field in a slab, charge in r²SCAN's bands or a semimetal's gap on the k-mesh. They aren't statistical, and leave out the method's own error."}, "search": ["the learned potential PET-MAD, with D3's dispersion, relaxed 64 placings of 2 pairs of endings, and has a work of separation of 0.89 J/m² for this one", "GeTe ends, before relaxing and in one cell of its face, in GeTe, GeTe at 2.1 Å", "Dy₂O₃ ends, before relaxing and in one cell of its face, in DyO₃, Dy₃O₂ at 0.4 Å, O at 0.6 Å, Dy₃O₃ at 2.1 Å", "the potential has no spin, and was given Y in place of Dy"], "other_endings": ["in the same DFT with Dy₂O₃ ending in Dy₃O₃, DyO₃ at 0.4 Å, DyO₃ at 1.9 Å, Dy₃O₂ at 2.2 Å, which ranks 0.01 J/m² behind: valence offset −2.83 eV, conduction offset +2.06 eV, dipole −1.57 eV and work of separation 0.83 J/m², with a bare ionisation energy of 5.92 eV for Dy₂O₃ and O–Ge nearest across (its joined cell's furthest atom, of Ge, moved 2.20 Å; less sure, for a rearranged joined cell and the start of a reaction or of mixing)", "another pair of endings ties with the first, in this ranking or in the potential's alone, so its values could have come first"], "bonding": "shortest distance across 1.85 Å (O–Ge, the film's atom first); contacts within 1.17 times their covalent radii and 0.7 Å of both atoms' shortest: O–Ge 2.6 per nm² at 1.85–1.96 Å, Dy–Ge 1.9 per nm² at 3.10–3.46 Å, Dy–Te 5.8 per nm² at 3.11–3.84 Å", "structure": {"cell_A": [[8.92, 6.002, 0.0], [-8.077, 12.004, 0.0], [0.0, 0.0, 56.0]], "symbols": "Ge Te Ge Te Ge Te Ge Te Ge Te Ge Te Ge Te Ge Te Ge Te Ge Te Ge Te Ge Te Ge Te Ge Te Ge Te Ge Te Ge Te Ge Te Ge Te Ge Te Ge Te Ge Te Ge Te Ge Te Ge Te Ge Te Ge Te Ge Te Ge Te Ge Te Ge Te Ge Te Ge Te Ge Te Ge Te Ge Te Ge Te Ge Te Ge Te Ge Te Ge Te Ge Te Ge Te Ge Te Ge Te Ge Te Ge Te Ge Te Ge Te Ge Te Ge Te Ge Te Ge Te Ge Te Ge Te Ge Te Ge Te Ge Te Ge Te Ge Te Ge Te Ge Te Ge Te Ge Te Ge Te Ge Te Dy O O O Dy Dy O O O Dy O Dy O O Dy Dy O O Dy O Dy O O O Dy Dy O O O Dy O Dy O O Dy Dy O O Dy O Dy O O O Dy Dy O O O Dy O Dy O O Dy Dy O O Dy O Dy O O O Dy Dy O O O Dy O Dy O O Dy Dy O O Dy O Dy O O O Dy Dy O O O Dy O Dy O O Dy Dy O O Dy O Dy O O O Dy Dy O O O Dy O Dy O O Dy Dy O O Dy O Dy O O O Dy Dy O O O Dy O Dy O O Dy Dy O O Dy O Dy O O O Dy Dy O O O Dy O Dy O O Dy Dy O O Dy O Dy O O O Dy Dy O O O Dy O Dy O O Dy Dy O O Dy O Dy O O O Dy Dy O O O Dy O Dy O O Dy Dy O O Dy O", "substrate_atoms": 132, "positions_from_the_learned_potential_A": [[0.26, 12.07, 7.89], [0.07, 8.76, 7.62], [-1.96, 8.94, 9.5], [-1.95, 11.78, 9.69], [0.48, 12.08, 11.96], [0.1, 8.8, 11.88], [-1.76, 8.99, 13.95], [-1.91, 11.8, 13.95], [0.54, 11.99, 16.04], [0.11, 8.8, 16.04], [-1.76, 8.99, 18.12], [-1.91, 11.8, 18.12], [0.54, 11.99, 20.21], [0.11, 8.8, 20.21], [-1.76, 8.99, 22.3], [-1.91, 11.8, 22.3], [0.51, 12.07, 24.31], [0.11, 8.81, 24.41], [-1.97, 9.0, 26.42], [-2.06, 11.82, 26.48], [1.51, 12.56, 29.95], [0.07, 9.19, 28.25], [8.62, 6.07, 7.89], [0.35, 14.76, 7.62], [-1.68, 14.94, 9.5], [6.4, 5.78, 9.69], [8.83, 6.08, 11.96], [0.38, 14.8, 11.88], [-1.48, 14.99, 13.95], [6.45, 5.79, 13.95], [0.82, 17.99, 16.04], [0.39, 14.8, 16.04], [-1.48, 14.99, 18.12], [6.45, 5.79, 18.12], [0.82, 17.99, 20.21], [0.39, 14.8, 20.21], [-1.48, 14.99, 22.3], [6.45, 5.79, 22.3], [8.78, 6.0, 24.25], [0.43, 14.82, 24.38], [-1.55, 14.96, 26.7], [6.45, 5.85, 27.0], [8.78, 6.18, 28.38], [0.39, 14.76, 28.64], [4.3, 6.07, 7.89], [-3.97, 14.76, 7.62], [2.08, 2.94, 9.5], [2.08, 5.78, 9.69], [4.51, 6.08, 11.96], [4.14, 2.79, 11.88], [2.28, 2.99, 13.95], [2.13, 5.79, 13.95], [4.58, 5.99, 16.04], [-3.92, 14.8, 16.04], [2.28, 2.99, 18.12], [2.13, 5.79, 18.12], [4.58, 5.99, 20.21], [4.15, 2.79, 20.21], [2.28, 2.99, 22.3], [2.13, 5.79, 22.3], [4.29, 6.05, 24.5], [4.13, 2.79, 24.37], [2.14, 3.06, 26.49], [2.12, 5.83, 26.52], [5.28, 6.33, 29.69], [-3.96, 14.74, 28.43], [4.58, 12.07, 7.89], [4.39, 8.76, 7.62], [2.36, 8.94, 9.5], [2.36, 11.78, 9.69], [4.79, 12.08, 11.96], [4.42, 8.8, 11.88], [2.56, 8.99, 13.95], [2.41, 11.8, 13.95], [4.86, 11.99, 16.04], [4.43, 8.8, 16.04], [2.56, 8.99, 18.12], [2.41, 11.8, 18.12], [4.86, 11.99, 20.21], [4.43, 8.8, 20.21], [2.56, 8.99, 22.3], [2.41, 11.8, 22.3], [4.72, 12.01, 24.41], [4.43, 8.78, 24.35], [2.51, 8.9, 26.69], [2.54, 11.75, 26.47], [4.6, 12.02, 28.23], [4.03, 8.64, 29.17], [-4.06, 12.07, 7.89], [-4.25, 8.76, 7.62], [2.64, 14.94, 9.5], [-6.27, 11.78, 9.69], [-3.84, 12.08, 11.96], [-4.22, 8.8, 11.88], [2.84, 14.99, 13.95], [-6.22, 11.8, 13.95], [-3.78, 11.99, 16.04], [-4.21, 8.8, 16.04], [2.84, 14.99, 18.12], [-6.22, 11.8, 18.12], [-3.78, 11.99, 20.21], [-4.21, 8.8, 20.21], [2.84, 14.99, 22.3], [-6.22, 11.8, 22.3], [-3.84, 12.01, 24.35], [-4.24, 8.78, 24.36], [2.53, 14.82, 26.79], [-6.24, 11.76, 26.57], [-4.02, 12.02, 28.35], [-4.21, 8.73, 28.65], [-0.02, 6.07, 7.89], [-0.21, 2.76, 7.62], [6.68, 8.94, 9.5], [-2.24, 5.78, 9.69], [0.19, 6.08, 11.96], [-0.18, 2.79, 11.88], [6.88, 8.99, 13.95], [-2.19, 5.79, 13.95], [0.26, 5.99, 16.04], [-0.17, 2.79, 16.04], [6.88, 8.99, 18.12], [-2.19, 5.79, 18.12], [0.26, 5.99, 20.21], [-0.17, 2.79, 20.21], [6.88, 8.99, 22.3], [-2.19, 5.79, 22.3], [0.26, 6.02, 24.46], [-0.2, 2.8, 24.41], [6.87, 8.99, 26.52], [-2.26, 5.84, 26.45], [-0.49, 6.75, 29.27], [-0.15, 2.98, 28.48], [3.55, 9.59, 48.3], [0.61, 5.99, 48.38], [7.75, 6.21, 48.3], [3.48, 7.42, 48.28], [5.67, 6.98, 48.06], [1.57, 12.98, 48.06], [5.23, 4.9, 47.91], [5.58, 9.29, 47.93], [3.33, 11.75, 48.16], [-0.77, 16.08, 47.88], [0.26, 12.02, 46.68], [2.03, 6.95, 46.73], [2.29, 9.3, 46.56], [-2.31, 5.75, 46.4], [-4.33, 6.74, 46.46], [-0.33, 0.78, 46.34], [2.12, 4.77, 46.29], [6.42, 7.29, 46.01], [-2.25, 3.6, 46.04], [0.34, 16.56, 46.02], [1.45, 12.59, 44.67], [5.2, 4.76, 44.63], [3.01, 7.25, 44.65], [3.57, 11.72, 44.56], [3.03, 9.56, 44.43], [-0.99, 15.6, 44.45], [5.22, 9.25, 44.33], [0.91, 10.46, 44.27], [-0.99, 4.4, 44.25], [5.2, 6.93, 44.19], [-0.03, 7.43, 42.9], [3.98, 3.92, 42.82], [2.16, 13.55, 42.81], [6.75, 7.5, 42.65], [2.1, 6.76, 42.57], [-2.36, 3.75, 42.57], [-2.54, 6.01, 42.48], [2.47, 8.97, 42.32], [0.23, 9.59, 42.31], [4.24, 6.08, 42.24], [-0.6, 15.58, 40.94], [5.21, 9.13, 40.87], [3.73, 12.09, 40.85], [-1.02, 4.27, 40.78], [1.6, 12.96, 40.69], [5.61, 6.94, 40.69], [1.06, 10.8, 40.6], [1.17, 6.25, 40.53], [7.49, 5.74, 40.51], [3.2, 9.94, 40.43], [4.3, 5.98, 39.14], [-2.46, 3.95, 39.07], [-1.77, 15.26, 39.05], [2.1, 8.74, 38.9], [-0.33, 0.75, 38.81], [-4.37, 6.76, 38.81], [6.57, 7.78, 38.73], [2.36, 13.26, 38.57], [2.21, 6.56, 38.55], [4.37, 10.53, 38.48], [5.47, 6.58, 37.19], [1.18, 10.77, 37.11], [-1.43, 4.26, 37.1], [7.61, 5.72, 37.03], [-1.01, 15.56, 36.93], [3.06, 9.58, 36.93], [0.77, 6.24, 36.84], [4.94, 4.43, 36.77], [3.46, 7.39, 36.75], [1.19, 12.94, 36.68], [4.44, 10.46, 35.37], [-0.47, 0.94, 35.32], [6.19, 7.57, 35.3], [2.29, 4.51, 35.11], [-2.32, 3.76, 35.04], [2.11, 6.75, 35.08], [1.92, 9.01, 35.0], [-1.56, 14.97, 34.81], [-4.23, 6.59, 34.81], [-0.2, 3.11, 34.75], [3.42, 9.59, 33.44], [0.77, 6.2, 33.32], [7.74, 6.13, 33.35], [3.47, 7.3, 33.32], [5.66, 6.96, 33.22], [1.57, 12.92, 33.18], [5.11, 4.82, 33.06], [5.64, 9.23, 32.95], [3.5, 11.78, 32.94], [-0.83, 15.91, 32.83], [0.23, 12.13, 31.34], [2.06, 7.03, 31.65], [1.98, 9.3, 31.87], [-2.41, 5.69, 31.3], [-4.32, 6.74, 31.34], [-0.24, 0.75, 31.41], [2.3, 4.94, 31.32], [6.39, 7.17, 30.91], [-2.24, 3.54, 31.06], [0.4, 16.62, 31.18], [-4.95, 12.59, 48.3], [1.03, 14.99, 48.38], [-0.75, 9.21, 48.3], [-5.01, 10.42, 48.28], [-2.83, 9.99, 48.06], [1.15, 3.98, 48.06], [-3.27, 7.9, 47.91], [-2.92, 12.29, 47.93], [2.91, 2.75, 48.16], [-1.2, 7.08, 47.88], [-0.16, 3.02, 46.68], [-6.47, 9.96, 46.73], [-6.21, 12.3, 46.56], [-1.89, 14.76, 46.4], [4.17, 3.74, 46.46], [0.09, 9.79, 46.34], [2.54, 13.77, 46.29], [-2.08, 10.29, 46.01], [-1.83, 12.6, 46.04], [-0.08, 7.56, 46.02], [1.03, 3.59, 44.67], [-3.3, 7.76, 44.63], [-5.49, 10.25, 44.65], [3.14, 2.72, 44.56], [-5.47, 12.56, 44.43], [-1.41, 6.59, 44.45], [-3.28, 12.26, 44.33], [0.49, 1.46, 44.27], [-0.57, 13.4, 44.25], [-3.3, 9.93, 44.19], [0.39, 16.44, 42.9], [-4.52, 6.93, 42.82], [1.74, 4.54, 42.81], [-1.75, 10.5, 42.65], [-6.39, 9.76, 42.57], [-1.93, 12.76, 42.57], [-2.12, 15.01, 42.48], [-6.03, 11.97, 42.32], [-0.19, 0.59, 42.31], [-4.26, 9.08, 42.24], [-1.02, 6.58, 40.94], [-3.28, 12.13, 40.87], [3.3, 3.08, 40.85], [-0.6, 13.27, 40.78], [1.18, 3.96, 40.69], [-2.89, 9.94, 40.69], [0.64, 1.8, 40.6], [1.6, 15.25, 40.53], [-1.01, 8.74, 40.51], [-5.29, 12.94, 40.43], [-4.2, 8.98, 39.14], [-2.04, 12.95, 39.07], [-2.19, 6.26, 39.05], [-6.4, 11.74, 38.9], [0.09, 9.76, 38.81], [4.12, 3.76, 38.81], [-1.93, 10.78, 38.73], [1.94, 4.25, 38.57], [-6.29, 9.56, 38.55], [-4.13, 13.53, 38.48], [-3.03, 9.58, 37.19], [0.75, 1.77, 37.11], [-1.0, 13.26, 37.1], [-0.89, 8.72, 37.03], [-1.43, 6.56, 36.93], [-5.44, 12.58, 36.93], [1.19, 15.25, 36.84], [-3.56, 7.43, 36.77], [-5.04, 10.39, 36.75], [0.77, 3.93, 36.68], [-4.08, 13.45, 35.38], [-0.07, 9.89, 35.3], [-2.29, 10.55, 35.29], [2.69, 13.48, 35.1], [-1.95, 12.77, 35.06], [-6.4, 9.76, 35.05], [-6.59, 12.0, 34.97], [-2.0, 5.98, 34.78], [4.27, 3.59, 34.8], [0.18, 12.05, 34.65], [-5.09, 12.57, 33.4], [1.22, 15.07, 33.3], [-0.79, 9.02, 33.31], [-5.08, 10.23, 33.27], [-2.89, 9.96, 33.16], [1.16, 3.98, 33.08], [-3.41, 7.76, 32.99], [-2.88, 12.27, 33.02], [3.04, 2.75, 32.96], [-1.28, 6.86, 32.87], [-0.38, 2.97, 31.85], [-6.55, 9.97, 31.52], [-6.25, 12.18, 31.6], [-2.05, 14.66, 31.48], [4.11, 3.8, 31.38], [-0.03, 9.74, 31.33], [2.48, 13.66, 31.14], [-2.11, 10.39, 31.16], [-1.98, 12.57, 31.07], [-0.09, 7.45, 30.94]], "relaxed_positions_A": [[0.26, 12.07, 7.89], [0.07, 8.76, 7.62], [-1.96, 8.94, 9.5], [-1.95, 11.78, 9.69], [0.48, 12.08, 11.96], [0.1, 8.8, 11.88], [-1.76, 8.99, 13.95], [-1.91, 11.8, 13.95], [0.54, 11.99, 16.04], [0.11, 8.8, 16.04], [-1.76, 8.99, 18.12], [-1.91, 11.8, 18.12], [0.54, 11.99, 20.21], [0.11, 8.8, 20.21], [-1.76, 8.99, 22.3], [-1.91, 11.8, 22.3], [0.52, 12.05, 24.28], [0.13, 8.81, 24.38], [-1.94, 9.01, 26.34], [-2.08, 11.83, 26.45], [1.51, 12.52, 29.92], [0.07, 9.21, 28.2], [8.62, 6.07, 7.89], [0.35, 14.76, 7.62], [-1.68, 14.94, 9.5], [6.4, 5.78, 9.69], [8.83, 6.08, 11.96], [0.38, 14.8, 11.88], [-1.48, 14.99, 13.95], [6.45, 5.79, 13.95], [0.82, 17.99, 16.04], [0.39, 14.8, 16.04], [-1.48, 14.99, 18.12], [6.45, 5.79, 18.12], [0.82, 17.99, 20.21], [0.39, 14.8, 20.21], [-1.48, 14.99, 22.3], [6.45, 5.79, 22.3], [8.8, 6.0, 24.23], [0.41, 14.79, 24.39], [-1.55, 14.91, 26.63], [6.44, 5.82, 26.94], [8.78, 6.17, 28.3], [0.33, 14.69, 28.63], [4.3, 6.07, 7.89], [-3.97, 14.76, 7.62], [2.08, 2.94, 9.5], [2.08, 5.78, 9.69], [4.51, 6.08, 11.96], [4.14, 2.79, 11.88], [2.28, 2.99, 13.95], [2.13, 5.79, 13.95], [4.58, 5.99, 16.04], [-3.92, 14.8, 16.04], [2.28, 2.99, 18.12], [2.13, 5.79, 18.12], [4.58, 5.99, 20.21], [4.15, 2.79, 20.21], [2.28, 2.99, 22.3], [2.13, 5.79, 22.3], [4.35, 6.05, 24.46], [4.14, 2.81, 24.36], [2.16, 3.08, 26.46], [2.11, 5.86, 26.54], [5.28, 6.32, 29.63], [-3.97, 14.68, 28.41], [4.58, 12.07, 7.89], [4.39, 8.76, 7.62], [2.36, 8.94, 9.5], [2.36, 11.78, 9.69], [4.79, 12.08, 11.96], [4.42, 8.8, 11.88], [2.56, 8.99, 13.95], [2.41, 11.8, 13.95], [4.86, 11.99, 16.04], [4.43, 8.8, 16.04], [2.56, 8.99, 18.12], [2.41, 11.8, 18.12], [4.86, 11.99, 20.21], [4.43, 8.8, 20.21], [2.56, 8.99, 22.3], [2.41, 11.8, 22.3], [4.73, 12.05, 24.38], [4.42, 8.77, 24.39], [2.53, 8.9, 26.64], [2.48, 11.77, 26.46], [4.58, 12.01, 28.18], [4.03, 8.62, 29.1], [-4.06, 12.07, 7.89], [-4.25, 8.76, 7.62], [2.64, 14.94, 9.5], [-6.27, 11.78, 9.69], [-3.84, 12.08, 11.96], [-4.22, 8.8, 11.88], [2.84, 14.99, 13.95], [-6.22, 11.8, 13.95], [-3.78, 11.99, 16.04], [-4.21, 8.8, 16.04], [2.84, 14.99, 18.12], [-6.22, 11.8, 18.12], [-3.78, 11.99, 20.21], [-4.21, 8.8, 20.21], [2.84, 14.99, 22.3], [-6.22, 11.8, 22.3], [-3.85, 12.04, 24.31], [-4.27, 8.81, 24.37], [2.53, 14.78, 26.76], [-6.27, 11.74, 26.47], [-4.08, 11.97, 28.29], [-4.25, 8.73, 28.65], [-0.02, 6.07, 7.89], [-0.21, 2.76, 7.62], [6.68, 8.94, 9.5], [-2.24, 5.78, 9.69], [0.19, 6.08, 11.96], [-0.18, 2.79, 11.88], [6.88, 8.99, 13.95], [-2.19, 5.79, 13.95], [0.26, 5.99, 16.04], [-0.17, 2.79, 16.04], [6.88, 8.99, 18.12], [-2.19, 5.79, 18.12], [0.26, 5.99, 20.21], [-0.17, 2.79, 20.21], [6.88, 8.99, 22.3], [-2.19, 5.79, 22.3], [0.28, 6.03, 24.44], [-0.19, 2.78, 24.4], [6.83, 8.97, 26.48], [-2.27, 5.83, 26.44], [-0.4, 6.77, 29.18], [-0.18, 2.91, 28.43], [3.54, 9.58, 48.22], [0.6, 5.97, 48.31], [7.74, 6.2, 48.22], [3.47, 7.41, 48.2], [5.66, 6.97, 47.98], [1.56, 12.96, 47.98], [5.22, 4.89, 47.84], [5.57, 9.27, 47.86], [3.32, 11.74, 48.08], [-0.79, 16.07, 47.81], [0.25, 12.01, 46.61], [2.02, 6.94, 46.65], [2.28, 9.29, 46.49], [-2.32, 5.74, 46.33], [-4.34, 6.73, 46.38], [-0.34, 0.77, 46.26], [2.11, 4.76, 46.21], [6.41, 7.28, 45.94], [-2.27, 3.59, 45.96], [0.33, 16.55, 45.94], [1.44, 12.58, 44.6], [5.19, 4.74, 44.56], [2.99, 7.24, 44.57], [3.55, 11.71, 44.48], [3.02, 9.55, 44.35], [-1.0, 15.58, 44.37], [5.21, 9.24, 44.25], [0.9, 10.45, 44.19], [-1.0, 4.38, 44.17], [5.19, 6.91, 44.11], [-0.04, 7.42, 42.82], [3.97, 3.91, 42.75], [2.15, 13.53, 42.73], [6.74, 7.49, 42.58], [2.09, 6.74, 42.49], [-2.37, 3.74, 42.49], [-2.55, 5.99, 42.41], [2.45, 8.96, 42.25], [0.22, 9.58, 42.23], [4.22, 6.07, 42.16], [-0.61, 15.57, 40.87], [5.2, 9.11, 40.79], [3.71, 12.07, 40.77], [-1.04, 4.25, 40.71], [1.59, 12.95, 40.61], [5.6, 6.92, 40.61], [1.05, 10.79, 40.52], [1.16, 6.24, 40.45], [7.48, 5.73, 40.43], [3.19, 9.92, 40.36], [4.29, 5.97, 39.06], [-2.47, 3.94, 38.99], [-1.78, 15.25, 38.98], [2.09, 8.72, 38.82], [-0.35, 0.74, 38.73], [-4.39, 6.74, 38.73], [6.56, 7.76, 38.65], [2.35, 13.24, 38.49], [2.19, 6.55, 38.48], [4.35, 10.52, 38.4], [5.46, 6.56, 37.11], [1.16, 10.76, 37.03], [-1.44, 4.25, 37.02], [7.59, 5.7, 36.95], [-1.02, 15.54, 36.86], [3.04, 9.56, 36.86], [0.76, 6.23, 36.76], [4.93, 4.42, 36.69], [3.44, 7.37, 36.68], [1.18, 12.92, 36.6], [4.43, 10.45, 35.31], [-0.48, 0.94, 35.25], [6.18, 7.56, 35.23], [2.28, 4.5, 35.04], [-2.33, 3.75, 34.95], [2.09, 6.74, 35.0], [1.91, 9.0, 34.94], [-1.57, 14.96, 34.76], [-4.24, 6.57, 34.73], [-0.21, 3.09, 34.69], [3.42, 9.56, 33.38], [0.76, 6.19, 33.26], [7.74, 6.13, 33.29], [3.46, 7.28, 33.26], [5.65, 6.95, 33.14], [1.56, 12.9, 33.12], [5.1, 4.81, 33.02], [5.63, 9.22, 32.89], [3.48, 11.76, 32.89], [-0.84, 15.91, 32.78], [0.2, 12.1, 31.31], [2.05, 7.01, 31.59], [1.95, 9.27, 31.84], [-2.45, 5.66, 31.29], [-4.35, 6.72, 31.29], [-0.25, 0.75, 31.34], [2.29, 4.91, 31.29], [6.38, 7.16, 30.87], [-2.25, 3.53, 30.99], [0.38, 16.62, 31.13], [-4.96, 12.58, 48.22], [1.02, 14.98, 48.31], [-0.76, 9.2, 48.22], [-5.03, 10.41, 48.2], [-2.84, 9.97, 47.98], [1.14, 3.96, 47.98], [-3.28, 7.89, 47.84], [-2.93, 12.27, 47.86], [2.9, 2.74, 48.08], [-1.21, 7.07, 47.81], [-0.18, 3.0, 46.61], [-6.48, 9.94, 46.65], [-6.22, 12.29, 46.49], [-1.9, 14.74, 46.33], [4.16, 3.73, 46.38], [0.08, 9.77, 46.26], [2.53, 13.76, 46.21], [-2.09, 10.28, 45.94], [-1.84, 12.59, 45.96], [-0.09, 7.55, 45.94], [1.02, 3.57, 44.6], [-3.31, 7.74, 44.56], [-5.5, 10.24, 44.57], [3.13, 2.7, 44.48], [-5.48, 12.55, 44.35], [-1.42, 6.58, 44.37], [-3.29, 12.24, 44.25], [0.48, 1.45, 44.19], [-0.58, 13.39, 44.17], [-3.31, 9.91, 44.11], [0.38, 16.42, 42.82], [-4.53, 6.91, 42.75], [1.73, 4.53, 42.73], [-1.76, 10.49, 42.58], [-6.41, 9.74, 42.49], [-1.95, 12.74, 42.49], [-2.13, 15.0, 42.41], [-6.04, 11.96, 42.25], [-0.21, 0.57, 42.23], [-4.28, 9.07, 42.16], [-1.03, 6.56, 40.87], [-3.3, 12.11, 40.79], [3.29, 3.07, 40.77], [-0.61, 13.26, 40.71], [1.17, 3.94, 40.61], [-2.9, 9.92, 40.61], [0.63, 1.78, 40.52], [1.58, 15.24, 40.45], [-1.02, 8.73, 40.43], [-5.31, 12.92, 40.36], [-4.21, 8.97, 39.06], [-2.05, 12.94, 38.99], [-2.2, 6.25, 38.98], [-6.41, 11.72, 38.82], [0.08, 9.74, 38.73], [4.11, 3.74, 38.73], [-1.94, 10.77, 38.65], [1.93, 4.24, 38.49], [-6.3, 9.55, 38.48], [-4.14, 13.52, 38.4], [-3.04, 9.57, 37.11], [0.74, 1.75, 37.03], [-1.02, 13.25, 37.02], [-0.9, 8.7, 36.95], [-1.44, 6.54, 36.86], [-5.45, 12.56, 36.86], [1.18, 15.23, 36.76], [-3.57, 7.42, 36.69], [-5.05, 10.37, 36.68], [0.75, 3.92, 36.6], [-4.08, 13.43, 35.32], [-0.08, 9.88, 35.22], [-2.31, 10.53, 35.22], [2.68, 13.47, 35.04], [-1.96, 12.76, 34.98], [-6.42, 9.75, 34.97], [-6.6, 11.99, 34.91], [-2.0, 5.97, 34.72], [4.26, 3.57, 34.73], [0.17, 12.03, 34.6], [-5.09, 12.54, 33.33], [1.21, 15.06, 33.24], [-0.81, 9.0, 33.25], [-5.1, 10.22, 33.2], [-2.91, 9.95, 33.09], [1.15, 3.97, 33.01], [-3.44, 7.75, 32.93], [-2.89, 12.25, 32.95], [3.03, 2.73, 32.91], [-1.29, 6.86, 32.8], [-0.41, 2.97, 31.83], [-6.57, 9.94, 31.46], [-6.27, 12.17, 31.55], [-2.07, 14.63, 31.51], [4.11, 3.77, 31.34], [-0.05, 9.72, 31.26], [2.45, 13.64, 31.11], [-2.14, 10.38, 31.11], [-1.98, 12.56, 30.98], [-0.1, 7.44, 30.88]], "largest_force_eV_per_A": 0.053}, "notes_on_the_results": {"warnings": ["The joined cell has rearranged, moving an atom of Ge in GeTe by 1.8 Å, and another search could end elsewhere.", "The crystals have begun to react or mix, and the values include that. These atoms have lost at least half of their shortest bonds to their own crystal, and are bonded to the other: 2 Ge of GeTe (from Te to O).", "The comparison with measurements had no search of the whole zone, and took every spin–orbit shift from r²SCAN, so it doesn't test how the edges of GeTe are found here."], "why_null": "Values of lattice_lengths_A and fit that aren't known to be sound are left out."}, "run_times": ["structure search with the learned potential PET-MAD and D3 (332 atoms): 973 s on 16 vCPUs (AMD EPYC).", "r²SCAN+rVV10 potentials and edges of a bulk crystal in our DFT code, 2 runs (2 to 40 atoms): 9 to 11 s each on 16 vCPUs (AMD EPYC).", "HSE06 band edges of a bulk crystal in our DFT code (2 atoms): 11 s on 16 vCPUs (AMD EPYC).", "HSE06 band edges of a bulk crystal in our DFT code (40 atoms): 116 s on 60 vCPUs (AMD EPYC).", "r²SCAN+rVV10 relaxation of a slab in our DFT code, 2 runs (332 atoms): 1,362 to 2,660 s each on 60 vCPUs (Intel Xeon).", "r²SCAN+rVV10 single point of a slab in our DFT code, 2 runs (332 atoms): 372 to 628 s each on 60 vCPUs (AMD EPYC).", "r²SCAN+rVV10 relaxation of a slab in our DFT code, 3 runs (132 to 200 atoms): 297 to 344 s each on 16 vCPUs (AMD EPYC).", "r²SCAN+rVV10 single point of a slab in our DFT code, 3 runs (132 to 200 atoms): 110 to 168 s each on 16 vCPUs (AMD EPYC, Intel Xeon).", "HSE06 band edges of GeTe, at listed points and over the zone, in our DFT code (2 atoms): 11 s on 16 vCPUs (AMD EPYC).", "HSE06 band edges of GeTe over the zone, without and with spin–orbit coupling, each started from r²SCAN, in our DFT code (2 atoms): 110 s on 16 vCPUs (Intel Xeon).", "HSE06 band edges of Dy₂O₃, at listed points and over the zone, in our DFT code (40 atoms): 27 s on 16 vCPUs (AMD EPYC)."]}